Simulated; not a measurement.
{"formula": "Ni8IrS8", "space_group": "Fm-3m", "property": "Bader charges", "method": {"name": "r²SCAN, with Bader's analysis of the density", "program": "our DFT code", "known_error": "In our tests on over 100 crystals, our DFT code's and VASP's mean charges of an element differed by 0.01 e in the median, and by about 0.3 e at most, in perchlorates, where our DFT code's match a calculation with all the electrons."}, "notes": ["A Bader charge is not an oxidation state: in a salt it's usually smaller, and in an alloy it also counts how the atoms share the space.", "Our own script averages the atoms' charges, and gives any maximum of the density on a bond between two like atoms of a non-metal or metalloid to those atoms.", "Electrons between the atoms, as in an electride, count as an atom's unless the density has a maximum there.", "The values leave out spin–orbit coupling."], "caution": "The crystal's structure or ground state is in some doubt; see the notes after the results.", "structure": {"cell": {"a": 9.971}, "sites": [["Ni", "32f", 0.3731, 0.3731, 0.3731], ["Ir", "4a", 0, 0, 0], ["S", "8c", 0.25, 0.25, 0.25], ["S", "24e", 0.2409, 0, 0]], "relaxed_in": "r²SCAN", "starting_structure": "a guess, made by putting other elements into another crystal's structure, and relaxing or resizing it with learned potentials"}, "values": {"mean_charges_e": {"Ni": 0.5, "Ir": 0.57, "S": -0.57}, "mean_basin_volumes_Å3": {"Ni": 11.0, "Ir": 16.4, "S": 17.9}}, "ground_state": {"method": "r²SCAN", "program": "our DFT code", "energy_above_hull_meV_per_atom": 0, "magnetic_order": "ferromagnetic", "kind_of_order_is_decided_in_this_method": false}, "notes_on_the_results": {"notes": ["The remaining notes are on the crystal's structure and ground state.", "The magnetic order is undecided, since the lowest states are too close to rank with confidence. DFT often gives a metal weak moments that the real one lacks, so this one's may not be real."]}, "run_times": {"this_property": ["Our DFT code, r²SCAN single point with Bader charges (17 atoms, 432 k-points, spin-polarised): 25 s on 16 vCPUs (AMD EPYC)."]}}